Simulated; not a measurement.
{"formula": "Gd3GaS6", "space_group": "Cmc2_1", "property": "effective masses", "method": {"name": "r²SCAN without spin–orbit coupling or phonons, as the bare bands' conductivity masses, averaged over each edge's carriers at 300 K", "program": "The DFT code and BoltzTraP2 26.3.1", "known_error": "We have no test on magnets, whose masses depend strongly on the functional."}, "notes": ["A carrier's mass is the harmonic mean over directions.", "The distance to the next band is the least at one k-point, among the states within 0.1 eV of the edge.", "Spin–orbit coupling on its heavy atoms can change the masses markedly.", "The moments are held in their order, which a real crystal may have lost at 300 K. Another order, even of nearly the same energy, can halve or double a heavy mass.", "Coordinates of k are in the reciprocal axes of the conventional cell.", "The remaining notes are on the crystal's structure and ground state.", "The gap in r²SCAN is typically 20 to 30% too narrow, by our tests.", "r²SCAN can choose the wrong magnetic order, or give one to a crystal that really has none."], "caution": "The crystal's structure or ground state is in some doubt; see the notes after the results.", "structure": {"cell": {"a": 10.787, "b": 13.399, "c": 6.504}, "sites": [["Gd", "4a", 0, 0.0995, 0], ["Gd", "8b", 0.1849, 0.4001, 0.085], ["Ga", "4a", 0, 0.3003, 0.624], ["S", "4a", 0, 0.283, 0.2774], ["S", "4a", 0, 0.459, 0.7652], ["S", "8b", 0.1622, 0.0284, 0.292], ["S", "8b", 0.1643, 0.2344, 0.798]], "relaxed_in": "r²SCAN", "starting_structure": "a guess, made by putting other elements into another crystal's structure, and relaxing or resizing it with learned potentials"}, "values": {"electron_mass_mₑ": 1.9, "electron_masses_by_direction_mₑ": {"along a": 1.1, "along c": 3.0, "along b": 3.1}, "electron_density_of_states_mass_mₑ": 4.1, "effective_density_of_conduction_states_at_300_K_per_cm3": 2e+20, "conduction_bottom_at": "zone-boundary point k = (0, 1, 0)", "distance_to_the_next_conduction_band_of_its_spin_eV": 0.09, "hole_mass_mₑ": 1.2, "hole_masses_by_direction_mₑ": {"along a": 0.81, "along c": 0.84, "along b": 22}, "hole_density_of_states_mass_mₑ": 2.3, "effective_density_of_valence_states_at_300_K_per_cm3": 8.6e+19, "valence_top_at": "Γ", "distance_to_the_next_valence_band_of_its_spin_eV": 0.01}, "ground_state": {"method": "r²SCAN", "program": "dft", "energy_above_hull_meV_per_atom": 0, "magnetic_order": "antiferromagnetic", "kind_of_order_is_decided_in_this_method": false}, "notes_on_the_results": {"notes": ["The remaining notes are on the crystal's structure and ground state.", "The magnetic order is undecided, since the lowest states are too close to rank with confidence.", "The gap depends on the order: in r²SCAN and on the same k-points, another state, with a net moment of 7.0 μB per formula unit, has a gap that is 0.06 eV narrower."]}, "run_times": {"this_property": ["r²SCAN single point with band energies, 8 runs (20 atoms, 90 k-points, spin-polarised): from 74 s (bands at 160 k-points) to 6.1 min (bands at 267 k-points) on 16 vCPUs, summing to 30 min.", "BoltzTraP2, band interpolation and Boltzmann transport (20 atoms, 38 bands, 781 irreducible k-points): 30 s on 4 vCPUs (Intel Xeon).", "Together these used 8.0 vCPU-hours."]}}